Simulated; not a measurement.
{"formula": "Sr4RhCl3", "space_group": "P2/c", "property": "Bader charges", "method": {"name": "r²SCAN+rVV10, with Bader's analysis of the density", "program": "our DFT code", "known_error": "In our tests on over 100 crystals, our DFT code's and VASP's mean charges of an element differed by 0.01 e in the median, and by about 0.3 e at most, in perchlorates, where our DFT code's match a calculation with all the electrons."}, "notes": ["Sites are numbered by element in the order of the structure's list, and are given only where an element's atoms differ by 0.05 e or more.", "A Bader charge is not an oxidation state: in a salt it's usually smaller, and in an alloy it also counts how the atoms share the space.", "Our own script averages the atoms' charges, and gives any maximum of the density on a bond between two like atoms of a non-metal or metalloid to those atoms.", "Electrons between the atoms, as in an electride, count as an atom's unless the density has a maximum there."], "caution": "The crystal's structure or ground state is in some doubt; see the notes after the results.", "structure": {"cell": {"a": 7.43, "b": 9.303, "c": 7.411, "beta": 107.52}, "sites": [["Sr", "4g", 0.2332, 0.0973, 0.4909], ["Sr", "4g", 0.2298, 0.3474, 0.9644], ["Rh", "2e", 0, 0.88, 0.25], ["Cl", "2e", 0, 0.4041, 0.25], ["Cl", "2f", 0.5, 0.1709, 0.25], ["Cl", "2f", 0.5, 0.5575, 0.25]], "relaxed_in": "r²SCAN+rVV10", "starting_structure": "a guess, made by putting other elements into a known structure and scaling its cell"}, "values": {"mean_charges_e": {"Sr": 1.34, "Rh": -2.57, "Cl": -0.93}, "charges_of_unlike_sites_e": {"Sr1": 1.24, "Sr2": 1.44}, "mean_basin_volumes_Å3": {"Sr": 22.4, "Rh": 50.2, "Cl": 34.8}}, "ground_state": {"method": "r²SCAN+rVV10", "program": "our DFT code", "energy_above_hull_meV_per_atom": 80, "magnetic_order": "none"}, "notes_on_the_results": {"notes": ["The remaining notes are on the crystal's structure and ground state.", "The crystal's relaxation moved far from the starting structure.", "The ground state's bands, in r²SCAN+rVV10, touch or overlap only slightly, and that functional can close a real gap."]}, "run_times": {"this_property": ["Our DFT code, r²SCAN+rVV10 single point with Bader charges (16 atoms, 192 k-points): 54 s on 16 vCPUs (Intel Xeon)."]}}